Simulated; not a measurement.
{"formula": "K4EuGe2Se6", "space_group": "C2", "property": "relaxed structure and formation energy", "method": {"name": "r²SCAN+rVV10", "program": "dft"}, "notes": ["A learned potential took the relaxation's first steps, and DFT finished it. No distortion of lower symmetry was looked for, except any that an order of spins or orbitals brings, so the crystal may be unstable against one.", "The hull is built from a list of measured and predicted phases of these elements, in the same method. Most of those were relaxed by a learned potential and then loosely by DFT, which in a few left the potential's cell as it was.", "A label such as K1 counts that element's sites, in the structure's order.", "Our list of phases has no other structure of this formula, so none was compared.", "r²SCAN can make the volume of a compound of divalent Eu 5% too small.", "r²SCAN+rVV10 can choose the wrong magnetic order, or give one to a crystal that really has none."], "caution": "Some of these results are doubtful; see the notes after them.", "structure": {"cell": {"a": 7.418, "b": 12.792, "c": 8.556, "beta": 106.7}, "sites": [["K", "2a", 0, 0, 0], ["K", "2a", 0, 0.3081, 0], ["K", "2a", 0, 0.6428, 0], ["K", "2b", 0, 0.1515, 0.5], ["Eu", "2b", 0, 0.482, 0.5], ["Ge", "4c", 0.0486, 0.8184, 0.6485], ["Se", "4c", 0.2129, 0.658, 0.728], ["Se", "4c", 0.2266, 0.8293, 0.2631], ["Se", "4c", 0.2487, 0.9655, 0.7334]], "relaxed_in": "r²SCAN+rVV10", "before_relaxation": {"source": "a guess, made by putting other elements into another crystal's structure, and relaxing or resizing it with learned potentials", "space_group": "C2", "cell": {"a": 7.48, "b": 12.915, "c": 8.624, "beta": 106.95}, "sites": [["K", "2a", 0, 0, 0], ["K", "2a", 0, 0.3086, 0], ["K", "2a", 0, 0.6476, 0], ["K", "2b", 0, 0.152, 0.5], ["Eu", "2b", 0, 0.483, 0.5], ["Ge", "4c", 0.0489, 0.8185, 0.6477], ["Se", "4c", 0.2109, 0.6583, 0.7276], ["Se", "4c", 0.2256, 0.8312, 0.2658], ["Se", "4c", 0.2498, 0.9643, 0.732]]}}, "values": {"formation_energy_eV_per_atom": -1.265, "energy_above_hull_meV_per_atom": 0, "cohesive_energy_eV_per_atom": 3.61, "band_gap_eV": 0.43, "gap_is_direct": true, "least_direct_gap_eV": 0.43, "density_g_per_cm3": 3.96, "volume_Å3_per_atom": 29.91, "magnetic_order": "ferromagnetic", "kind_of_order_is_decided_in_this_method": false, "net_moment_μB_per_formula_unit": 7.0, "dimensions_of_bonding": 3, "is_polar": true, "nearest_neighbours_Å": {"Ge–Se": 2.38, "Eu–Se": 3.1, "K–Se": 3.17}, "neighbours": {"K1, K2, K3 and K4": "6 Se at 3.17 to 3.45 Å [KSe₆ octahedron, angles 73 to 108°]", "Eu": "6 Se (2 at 3.10 and 4 at 3.11 Å) [EuSe₆ octahedron, angles 86 to 102°]", "Ge": "3 Se at 2.38 Å and 1 Ge at 2.43 Å [GeSe₃, with angles of 112°]", "Se1, Se2 and Se3": "1 Ge at 2.38 Å, 1 Eu at 3.10 to 3.11 Å and 4 K at 3.17 to 3.45 Å"}, "shortest_distances_of_other_pairs_Å": {"K–Ge": 3.81, "K–K": 3.94}, "lowest_mixture_of_other_formulas": [{"formula": "K4Ge2Se5", "space_group": "P-1", "share_of_atoms": 0.752, "formation_energy_eV_per_atom": -1.055, "structure_is_by_analogy": true}, {"formula": "KEu3Se4", "space_group": "P6_3/mmc", "share_of_atoms": 0.205, "formation_energy_eV_per_atom": -2.129, "structure_is_by_analogy": true}, {"formula": "K4Ge3Se8", "space_group": "Ccce", "share_of_atoms": 0.032, "formation_energy_eV_per_atom": -0.884, "structure_is_by_analogy": true}, {"formula": "Ge", "share_of_atoms": 0.011}], "energy_above_that_mixture_meV_per_atom": -6}, "notes_on_the_results": {"notes": ["Through its 6 Se, Eu shares corners with 6 Ge. Through its 3 Se, Ge shares corners with 3 Eu. That count leaves out K.", "The formation energy is relative to bcc K, distorted bcc Eu (antiferromagnetic in r²SCAN+rVV10), diamond Ge and trigonal Se.", "The relaxed crystal is itself among the listed phases, one built by analogy with a form of Na₄EuGe₂Se₆.", "The magnetic order is undecided, since the lowest states are too close to rank with confidence. The spins lie 7.4 Å or more apart and hardly couple, so they would be paramagnetic at all but the lowest temperatures.", "The band gap is direct, at the zone-boundary point k = (0, 0, 0.5). Both edges of the gap belong to the majority spin. The valence bands are as high at Γ, to within 0.01 eV. r²SCAN puts europium's filled 4f states too high, so the real gap may be much wider than r²SCAN's. Here k is in the reciprocal axes of the conventional cell."], "on_the_method": {"known_error": "On compounds with a large volume per atom in our tests, it missed measured formation enthalpies by 0.06 eV per atom and volumes by 1.7% on average. Its competing phases and elements may have used any of our builds. Put on one zero, their energies agreed within 0.13 meV per atom in nine of ten, but about one magnetic run in fifty ended in another state."}}, "run_times": {"relaxation_and_ground_state": ["The learned potential PET-OMat, first guess at the structure, which DFT may not use (13 atoms): 10 s on 4 vCPUs (AMD EPYC).", "r²SCAN+rVV10 single point (13 atoms, 3×3×3 k-mesh, spin-polarised): 36 s on 4 vCPUs (Intel Xeon).", "r²SCAN+rVV10 single point, 12 runs (spin-polarised): from 7 s (13 atoms, 48 k-points, light settings) to 93 s (26 atoms, 48 k-points) on 16 vCPUs, summing to 5.1 min.", "r²SCAN+rVV10 relaxation (13 atoms, 48 k-points, spin-polarised, 6 steps): 28 s on 16 vCPUs (AMD EPYC).", "r²SCAN+rVV10 single point with band energies, 2 runs (13 atoms, 96 k-points, spin-polarised): 28 s (bands at 26 k-points) and 2.2 min (bands at 137 k-points) on 16 vCPUs.", "Together these used 2.2 vCPU-hours."]}}